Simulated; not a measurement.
{"series": "Single impacts of Ar on graphite(0001), along the normal, aimed at a point 0.1 Å from the middle of the widest gap between the top atoms", "what_changes": "the impact's energy", "about": "These values are gathered from the members' own records, and the series may have further members that aren't given here. A pair of members is compared in the methods that have both. The methods disagree on it if two put it in opposite orders, each by more than any stated margin, and it's otherwise too close to tell if one is within that margin. Signs are counted likewise. A percentage is null where the mean size is within the margin. Agreement between methods doesn't show that they're right.", "quantities": [{"quantity": "the share of its energy that the projectile takes away, in %"}, {"quantity": "the projectile's greatest depth beneath the host's highest atom, in Å", "methods_and_checks": ["Each value is from one trajectory of a neutral atom into a slab at rest, by Born–Oppenheimer dynamics in VASP in the functional that is named. In r²SCAN this method passed our check against measured scattering and trapping of noble gases on graphite, which doesn't test damage or sputtering."]}, {"quantity": "the greatest kinetic energy of any of the slab's atoms, in eV", "methods_and_checks": ["Each value is from one trajectory of a neutral atom into a slab at rest, by Born–Oppenheimer dynamics in VASP in the functional that is named. In r²SCAN this method passed our check against measured scattering and trapping of noble gases on graphite, which doesn't test damage or sputtering."]}, {"quantity": "the potential energy at the step with the greatest force on the projectile, in eV", "methods_and_checks": ["Single points in VASP on structures from one r²SCAN trajectory for each member, counted from the slab at rest and the projectile far away. All the methods share those structures, and what an impact leaves is partly chance, so their agreement doesn't make a jump between members a trend. No such energy has been checked against a measurement."], "agreement": {"margin": 0.2, "all methods": {"on_each_pair's_order": {"agree": 21, "disagree": 0}}, "r²SCAN+rVV10 against r²SCAN": {"on_each_pair's_order": {"agree": 21, "disagree": 0}, "mean_difference": -0.194, "mean_absolute_difference_as_percent_of_the_mean_size": 0.9}, "PBEsol against r²SCAN": {"on_each_pair's_order": {"agree": 21, "disagree": 0}, "mean_difference": -1.56, "mean_absolute_difference_as_percent_of_the_mean_size": 6.9}, "RPBE against r²SCAN": {"on_each_pair's_order": {"agree": 21, "disagree": 0}, "mean_difference": -0.00429, "mean_absolute_difference_as_percent_of_the_mean_size": 0.3}}}]}